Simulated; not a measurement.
{"formula": "Sc4NiGe3", "space_group": "Pmm2", "property": "Bader charges", "method": {"name": "r²SCAN, with Bader's analysis of the density", "program": "our DFT code", "known_error": "In our tests on over 100 crystals, our DFT code's and VASP's mean charges of an element differed by 0.01 e in the median, and by about 0.3 e at most, in perchlorates, where our DFT code's match a calculation with all the electrons."}, "notes": ["Sites are numbered by element in the order of the structure's list, and are given only where an element's atoms differ by 0.05 e or more.", "A Bader charge is not an oxidation state: in a salt it's usually smaller, and in an alloy it also counts how the atoms share the space.", "Our own script averages the atoms' charges, and gives any maximum of the density on a bond between two like atoms of a non-metal or metalloid to those atoms.", "Electrons between the atoms, as in an electride, count as an atom's unless the density has a maximum there."], "structure": {"cell": {"a": 3.901, "b": 3.801, "c": 10.025}, "sites": [["Sc", "1a", 0, 0, 0], ["Sc", "1b", 0, 0.5, 0.2894], ["Sc", "1c", 0.5, 0, 0.5175], ["Sc", "1d", 0.5, 0.5, 0.7843], ["Ni", "1a", 0, 0, 0.7296], ["Ge", "1b", 0, 0.5, 0.5712], ["Ge", "1c", 0.5, 0, 0.2388], ["Ge", "1d", 0.5, 0.5, 0.0643]], "relaxed_in": "r²SCAN", "starting_structure": "a guess, made by putting other elements into a known structure and scaling its cell"}, "values": {"mean_charges_e": {"Sc": 1.5, "Ni": -1.51, "Ge": -1.5}, "charges_of_unlike_sites_e": {"Ge1": -1.65, "Ge2": -1.42, "Ge3": -1.44}, "mean_basin_volumes_Å3": {"Sc": 11.9, "Ni": 23.2, "Ge": 25.9}}, "ground_state": {"method": "r²SCAN", "program": "our DFT code", "energy_above_hull_meV_per_atom": 118, "magnetic_order": "none"}, "run_times": {"this_property": ["Our DFT code, r²SCAN single point with Bader charges (8 atoms, 616 k-points): 49 s on 4 vCPUs (AMD EPYC)."]}}